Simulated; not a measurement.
{"formula": "SrRhF5", "space_group": "P2_1/c", "property": "effective masses", "method": {"name": "r²SCAN without spin–orbit coupling or phonons, as the bare bands' conductivity masses, averaged over each edge's carriers at 300 K", "program": "The DFT code and BoltzTraP2 26.3.1"}, "notes": ["A carrier's mass is the harmonic mean over directions.", "The distance to the next band is the least at one k-point, among the states within 0.1 eV of the edge.", "A density-of-states mass gives the effective density of states at 300 K, and can lie under the conductivity mass where a band isn't parabolic.", "Values are capped at 50 mₑ. A heavier mass is only rough, and the interpolation's noise can make it far too light.", "Coordinates of k are in the reciprocal axes of the conventional cell.", "The remaining notes are on the crystal's structure and ground state.", "In our tests on compounds of Rh, Ir, Pd, Pt or Au with oxygen or a halogen, the gap in r²SCAN was typically 30 to 50% narrower than HSE06's, which may itself be too wide."], "caution": "Some of these results are doubtful; see the notes after them.", "values": {"electron_mass_mₑ": 7.0, "electron_masses_by_direction_mₑ": {"at 27° from the normal to the bc plane": 4.0, "along b": 7.7, "at 3° from [10−1]": 19}, "electron_density_of_states_mass_mₑ": 5.9, "effective_density_of_conduction_states_at_300_K_per_cm3": 3.6e+20, "conduction_bottom_at": "Γ", "distance_to_the_next_conduction_band_eV": 0.0, "hole_mass_mₑ": "over 50", "hole_masses_by_direction_mₑ": {"at 3° from the normal to the ab plane": "over 50", "along b": "over 50", "at 3° from a": "over 50"}, "hole_density_of_states_mass_mₑ": 31, "effective_density_of_valence_states_at_300_K_per_cm3": 4.3e+21, "valence_top_at": "zone-boundary point k = (0.5, 0, 0)", "distance_to_the_next_valence_band_eV": 0.0}, "structure": {"cell": {"a": 7.119, "b": 7.275, "c": 14.699, "beta": 95.84}, "sites": [["Sr", "4e", -0.0011, 0.1593, 0.1378], ["Sr", "4e", 0.3214, 0.164, 0.414], ["Rh", "4e", 0.1838, 0.6857, 0.1294], ["Rh", "4e", 0.4953, 0.6117, 0.336], ["F", "4e", 0.0158, 0.5017, 0.8919], ["F", "4e", 0.0212, 0.6812, 0.7089], ["F", "4e", 0.0411, 0.6705, 0.5331], ["F", "4e", 0.3035, 0.1735, 0.2429], ["F", "4e", 0.3063, 0.5193, 0.4139], ["F", "4e", 0.3001, 0.5359, 0.2344], ["F", "4e", 0.3097, 0.1839, 0.0664], ["F", "4e", 0.3434, 0.5678, 0.0429], ["F", "4e", 0.362, 0.6542, 0.8409], ["F", "4e", 0.4061, 0.6482, 0.6529]], "relaxed_in": "r²SCAN", "starting_structure": "a guess, made by putting other elements into another crystal's structure, and relaxing or resizing it with learned potentials"}, "ground_state": {"method": "r²SCAN", "program": "dft", "energy_above_hull_meV_per_atom": 1, "magnetic_order": "none"}, "notes_on_the_results": {"notes": ["The valence band comes within 0.02 eV of its top at Γ too.", "Holes, whose edge lies at the zone-boundary point k = (0.5, 0, 0): 110 mₑ at 3° from the normal to the ab plane, 160 along b and 480 at 3° from a, with a harmonic mean of 170. Their band comes within 0.02 eV of that edge at Γ, where the gap counts as direct. Their density-of-states mass, with all bands and valleys, is 31.1 mₑ. At the edge's own wavevector, the next band lies 0.02 eV lower. Among the states within 0.1 eV of the edge, that vertical distance falls to zero.", "The gap of these bands, 1.95 eV, is well under HSE06's with spin–orbit coupling, 3.75, but HSE06 can overstate the gaps of such compounds, so either may be the nearer."], "on_the_method": {"known_error": "We have no test on bands as narrow as its electrons' and holes', whose masses depend strongly on the functional, and whose real carriers often hop as small polarons."}}, "run_times": {"this_property": ["r²SCAN single point with band energies, 6 runs (56 atoms, 18 k-points): from 13 s (bands at 1 k-point) to 3.5 min (bands at 320 k-points) on 16 vCPUs (AMD EPYC), summing to 9.8 min.", "BoltzTraP2, band interpolation and Boltzmann transport (56 atoms, 26 bands, 266 irreducible k-points): 5 s on 4 vCPUs (Intel Xeon).", "Together these used 2.6 vCPU-hours."]}}